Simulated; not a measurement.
{"formula": "K2La4Cu4S9", "space_group": "C2/m", "property": "orbital make-up of the electronic states", "method": {"name": "r²SCAN, with Löwdin's projections of the states", "program": "our DFT code", "known_error": "In our tests on 61 crystals, our DFT code and VASP agreed within 0.05 eV on a centre and 1 point on a share nine times in ten, but another choice of orbitals often changes a share by 10 to 60% of itself, and typically moves a centre by 0.1 eV, or by 0.3 for an early metal's d and 0.7 for a metal's p."}, "notes": ["Our DFT code projects the states on free atoms' orbitals, made orthogonal by Löwdin's method, and our own script averages over energy, so counts and shares are approximate.", "A shell's centre is the mean energy of the middle 80% of its filled states, over all its element's atoms, and its marks are the means around their 10% and 90% points. Its count includes its share of the bonds, so a formally empty shell has one too.", "Energies are from the valence-band top, and states are counted down to −12 eV, or −17 for K 3p, La 5d and S 3p. A shell may have gaps between its marks, so its centre is a mean and needn't be a level. Weight in a distant band can pull a mark far out, and the centre too.", "The shares of the highest filled and the lowest empty state are means over any states that are degenerate with them. Those within 0.3 eV can differ, since a flatter band nearby can outweigh that state.", "The rest of the states lies in shells that aren't named, such as most elements' outer s, or in no orbital, as between the atoms. Most metals' empty p shells aren't projected on, so their neighbours' counts and shares take in part of that weight.", "The d shell of La is wide enough to take in part of the neighbours' states, so its weight in the filled states can be too high.", "The f shell of La is empty in the free atom, so its count is mixed in from other states, and its weight in the filled states depends much on the projection.", "r²SCAN puts the empty f levels of La too low, so their share of the lowest empty states can be too high.", "The remaining notes are on the crystal's structure and ground state.", "r²SCAN puts Cu's and Ag's filled d levels too high, so such a compound's gap is typically 0.6 to 1.1 eV too narrow, and can close."], "values": {"filled_shells": {"K 3p": {"electrons_per_atom": 6.0, "centre_eV": -13.69, "lower_mark_eV": -13.8, "upper_mark_eV": -13.5}, "La 5d": {"electrons_per_atom": 1.8, "centre_eV": null, "lower_mark_eV": null, "upper_mark_eV": -1.1}, "La 4f": {"electrons_per_atom": 0.2, "centre_eV": -1.78, "lower_mark_eV": -3.7, "upper_mark_eV": -0.4}, "Cu 3d": {"electrons_per_atom": 9.7, "centre_eV": -1.79, "lower_mark_eV": -3.4, "upper_mark_eV": -0.7}, "S 3p": {"electrons_per_atom": 4.9, "centre_eV": -2.84, "lower_mark_eV": -4.5, "upper_mark_eV": -0.9}}, "shares_within_0.3_eV_of_the_valence_band_top_percent": {"Cu 3d": 48, "S 3p": 42, "La 5d": 4, "La 4f": 3, "the rest": 3}, "shares_within_0.3_eV_of_the_conduction_band_bottom_percent": {"La 5d": 77, "S 3p": 8, "La 4f": 7, "Cu 3d": 1, "the rest": 6}, "shares_of_the_highest_filled_state_percent": {"Cu 3d": 48, "S 3p": 45, "La 4f": 5, "La 5d": 1, "the rest": 1}, "shares_of_the_lowest_empty_state_percent": {"La 5d": 79, "S 3p": 8, "La 4f": 5, "Cu 3d": 2, "the rest": 7}}, "structure": {"cell": {"a": 13.988, "b": 4.087, "c": 16.809, "beta": 108.37}, "sites": [["K", "4i", 0.0219, 0, 0.7796], ["La", "4i", 0.2172, 0, 0.607], ["La", "4i", 0.3435, 0, 0.9432], ["Cu", "4i", 0.2525, 0, 0.2231], ["Cu", "4i", 0.438, 0, 0.5917], ["S", "2a", 0, 0, 0], ["S", "4i", 0.1385, 0, 0.4227], ["S", "4i", 0.3056, 0, 0.1047], ["S", "4i", 0.3394, 0, 0.7758], ["S", "4i", 0.3933, 0, 0.3472]], "relaxed_in": "r²SCAN", "starting_structure": "a guess, made by putting other elements into another crystal's structure, and relaxing or resizing it with learned potentials"}, "ground_state": {"method": "r²SCAN", "program": "our DFT code", "energy_above_hull_meV_per_atom": 26, "magnetic_order": "none"}, "notes_on_the_results": {"notes": ["Part of La 5d lies far down, among the s bands, which pull its lower mark down to −12.1 eV, and can pull its centre too, which comes out at −3.84 eV, so neither is given as a value.", "The highest energy at which K 3p holds most of the states is −13.58 eV, and the next band begins 0.30 eV above that."]}, "run_times": {"this_property": ["Our DFT code, r²SCAN single point with density of states (19 atoms, 7×7×7 k-mesh, 14×14×14 k-mesh for the density of states): 7.5 min on 16 vCPUs (Intel Xeon)."]}}